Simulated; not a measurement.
{"formula": "IrSi3P3", "space_group": "P2_1", "property": "orbital make-up of the electronic states", "method": {"name": "r²SCAN, with Löwdin's projections of the states", "program": "our DFT code", "known_error": "In our tests on 61 crystals, our DFT code and VASP agreed within 0.05 eV on a centre and 1 point on a share nine times in ten, but another choice of orbitals often changes a share by 10 to 60% of itself, and typically moves a centre by 0.1 eV, or by 0.3 for an early metal's d and 0.7 for a metal's p."}, "notes": ["Our DFT code projects the states on free atoms' orbitals, made orthogonal by Löwdin's method, and our own script averages over energy, so counts and shares are approximate.", "A shell's centre is the mean energy of the middle 80% of its filled states, over all its element's atoms, and its marks are the means around their 10% and 90% points. Its count includes its share of the bonds, so a formally empty shell has one too.", "Energies are from the valence-band top, and states are counted down to −12 eV, or −17 for Si 3p and P 3p. A shell may have gaps between its marks, so its centre is a mean and needn't be a level. Weight in a distant band can pull a mark far out, and the centre too.", "The shares of the highest filled and the lowest empty state are means over any states that are degenerate with them. Those within 0.3 eV can differ, since a flatter band nearby can outweigh that state.", "The rest of the states lies in shells that aren't named, such as most elements' outer s, or in no orbital, as between the atoms. At the lowest empty state it is so large that the named shells are a poor description. Most metals' empty p shells aren't projected on, so their neighbours' counts and shares take in part of that weight.", "These states are calculated without spin–orbit coupling, which would split Ir 5d.", "The remaining notes are on the crystal's structure and ground state.", "The gap in r²SCAN is typically 20 to 30% too narrow, by our tests."], "caution": "The crystal's structure or ground state is in some doubt; see the notes after the results.", "values": {"filled_shells": {"Ir 5d": {"electrons_per_atom": 8.0, "centre_eV": -2.89, "lower_mark_eV": -5.6, "upper_mark_eV": -1.0}, "Si 3p": {"electrons_per_atom": 2.5, "centre_eV": null, "lower_mark_eV": null, "upper_mark_eV": -0.9}, "P 3p": {"electrons_per_atom": 3.6, "centre_eV": -3.77, "lower_mark_eV": -7.9, "upper_mark_eV": -0.8}}, "shares_within_0.3_eV_of_the_valence_band_top_percent": {"P 3p": 43, "Si 3p": 28, "Ir 5d": 18, "the rest": 11}, "shares_within_0.3_eV_of_the_conduction_band_bottom_percent": {"Si 3p": 32, "P 3p": 19, "Ir 5d": 12, "the rest": 37}, "shares_of_the_highest_filled_state_percent": {"P 3p": 46, "Si 3p": 34, "Ir 5d": 10, "the rest": 11}, "shares_of_the_lowest_empty_state_percent": {"Si 3p": 29, "P 3p": 15, "Ir 5d": 13, "the rest": 42}}, "structure": {"cell": {"a": 6.078, "b": 5.884, "c": 13.041, "beta": 90.04}, "sites": [["Ir", "2a", 0.0154, 0, 0.12], ["Ir", "2a", 0.4861, 0.9276, 0.6205], ["Si", "2a", 0.0295, 0.8787, 0.8272], ["Si", "2a", 0.1245, 0.8687, 0.5724], ["Si", "2a", 0.13, 0.8931, 0.2852], ["Si", "2a", 0.34, 0.4292, 0.8185], ["Si", "2a", 0.4161, 0.3021, 0.5489], ["Si", "2a", 0.438, 0.4614, 0.0707], ["P", "2a", 0.0596, 0.4788, 0.5705], ["P", "2a", 0.0955, 0.6177, 0.0523], ["P", "2a", 0.1445, 0.5071, 0.3191], ["P", "2a", 0.3681, 0.0424, 0.7883], ["P", "2a", 0.3866, 0.0744, 0.0729], ["P", "2a", 0.4718, 0.0408, 0.3254]], "relaxed_in": "r²SCAN", "starting_structure": "a guess, made by putting other elements into another crystal's structure, and relaxing or resizing it with learned potentials"}, "ground_state": {"method": "r²SCAN", "program": "our DFT code", "energy_above_hull_meV_per_atom": 31, "magnetic_order": "none"}, "notes_on_the_results": {"notes": ["Part of Si 3p lies far down, among the s bands, which pull its lower mark down to −11.0 eV, and can pull its centre too, which comes out at −4.26 eV, so neither is given as a value.", "The remaining notes are on the crystal's structure and ground state.", "The crystal lies 31 meV per atom above another structure of this formula, one from our own calculations in space group Cm."]}, "run_times": {"this_property": ["Our DFT code, r²SCAN single point with density of states (28 atoms, 60 k-points, 450-point k-mesh for the density of states): 1.9 min on 16 vCPUs (AMD EPYC)."]}}